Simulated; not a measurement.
{"title": "S dissolved in NiSi₂, between its sites and at its vacancies", "series": ["Light impurities in NiSi₂, at Ni vacancies", "Light impurities in NiSi₂, at Si vacancies", "Light impurities in NiSi₂, between the sites", "S in silicides, at vacancies", "S in silicides, between the sites"], "method": "Plane-wave PAW DFT in VASP 6.6.1, in a neutral periodic cell of the ideal crystal, of fixed size, with no spin–orbit coupling. The supercells have no spin, though PBEsol tested the guest's main structures for a moment. The learned potentials PET-MAD-S 1.6 and PET-OMat-S 1.0 proposed structures and shaped the optimiser's steps, and give none of the values. r²SCAN relaxed them with quicker settings: a coarse 2×2×2 k-mesh, a smearing of 0.2 eV, a cutoff of 400 eV, and softer PAW datasets, some with fewer semicore shells. Those also gave the guest's force constants, by central differences with the host held still. Its final energies are single points at 500 eV, with the recommended or harder datasets, on a 4×4×4 mesh in the coarse mesh's density (Harris's energy), extrapolated from a smearing of 0.1 eV to none. For those each structure was given any symmetry that it had within 0.1 Å, and stretched to those datasets' lattice, which was relaxed at 800 eV. r²SCAN+rVV10, PBEsol and RPBE gave single points at those structures on the coarse mesh, stretched to each one's own lattice (for r²SCAN+rVV10 only to first order, by the pressure), and take r²SCAN's correction for the mesh and its force constants. Each relaxed its own gases and elements.", "search": "Each potential relaxed the guest from starts all over the crystal and within 2.8 Å of each vacancy, and shook the lowest forms. Forms with a neighbour of another element in the vacancy, and the guest at that neighbour's site, were also sought. r²SCAN screened the unlike low ones by single points, and relaxed the likeliest. A lower form can be missed, and the guest meets no other defect or guest. Twenty random cases were searched again, harder and from another seed but with the same potentials. They gave no lower interstitial, and one trap that was 0.04 eV lower. ", "definitions": "A solution energy is that of putting one guest atom in the crystal, in the lowest form found, and is positive where that costs energy. It's static unless it has the zero-point energies, of the guest and the gas alone. At a vacancy the guest may take the empty site or lie beside it, and the removed atom joins its own pure element (face-centred cubic Ni; diamond-cubic Si), so those energies are lower in a crystal that is poor in that element, and the sites are not for one equilibrium. A binding energy is that gained when an interstitial guest meets a vacancy that is already there. A solubility is the guests per host atom in equilibrium with 1 bar of each named gas, for an ideal gas and guests that don't meet. Above about −2 it only says how far the guest's activity must fall for the solution to be dilute, and any compound that the guest forms with the host would cap it. Values at a temperature count the guest's own harmonic vibrations and its equivalent places, but not the host's vibrations, expansion, melting or changes of phase, which can be worth a decade or two. A relaxation volume is the defect's swelling of the crystal at a fixed shape: the rise in the cell's pressure times its volume, over the bulk modulus for an even scaling of the perfect crystal. A free crystal's can differ much where the crystal is anisotropic or its atoms shift under pressure, and a small one even in sign. The strain energy is roughly what the even swelling would release, and hasn't been taken off.", "known_errors": "We found no sound measurement for this sort of guest and host, so these values are unchecked. In tests, a still finer mesh moved solution and binding energies by up to 0.07 eV (6%) in eight cases, harder datasets at 600 eV by up to 0.04 eV (1%) in six, and a self-consistent density moved five solution energies by up to 0.03 eV (1%). Seventeen metals' vacancies were within 3% of a second program's. The fine mesh's own correction can be 0.6 eV (20 to 60%), so the other methods, which borrow it, aren't wholly independent. The cell's size wasn't tested. Relaxation volumes come from the coarse mesh, and were up to 12% off for five interstitials, and probably about 20% for copper's vacancy, though one doubtful test gave 50%.", "host": {"name": "NiSi₂", "structure": "fluorite", "space_group": "Fm-3m (225)", "r²SCAN lattice constants, Å": [5.385, 5.385, 5.385], "r²SCAN bulk modulus, under a uniform stretch with no relaxation, GPa": 159, "supercell": "192 sites, about 15 Å or more from their images", "formation energy, eV per atom": {"r²SCAN": -0.35, "r²SCAN+rVV10": -0.36, "PBEsol": -0.45, "RPBE": -0.31}, "r²SCAN mean Bader charges, e": {"Ni": -1.01, "Si": 0.51}}, "forms": {"as an interstitial": {"solution energy, eV": {"from S₂ gas": {"static": {"r²SCAN": 3.38, "r²SCAN+rVV10": 3.24, "PBEsol": 2.61, "RPBE": 2.98}, "with zero-point energies": {"r²SCAN": 3.43, "r²SCAN+rVV10": 3.29, "PBEsol": 2.66, "RPBE": 3.03}}, "from H₂S, leaving H₂": {"static": {"r²SCAN": 4.2, "r²SCAN+rVV10": 4.06, "PBEsol": 3.58, "RPBE": 3.75}, "with zero-point energies": {"r²SCAN": 4.13, "r²SCAN+rVV10": 3.99, "PBEsol": 3.51, "RPBE": 3.69}}}, "agreement": "r²SCAN, r²SCAN+rVV10, PBEsol and RPBE put the static solution energy from S₂ gas from 2.61 to 3.38 eV, a spread of 23% of r²SCAN's value.", "log₁₀ of the solubility in this form": {"under S₂": {"100 °C": {"r²SCAN": -50.4, "r²SCAN+rVV10": -48.5, "PBEsol": -40.0, "RPBE": -45.0}, "400 °C": {"r²SCAN": -29.8, "r²SCAN+rVV10": -28.8, "PBEsol": -24.1, "RPBE": -26.8}, "800 °C": {"r²SCAN": -20.2, "r²SCAN+rVV10": -19.6, "PBEsol": -16.6, "RPBE": -18.4}}, "under H₂S and H₂": {"100 °C": {"r²SCAN": -58.3, "r²SCAN+rVV10": -56.4, "PBEsol": -50.0, "RPBE": -52.4}, "400 °C": {"r²SCAN": -33.2, "r²SCAN+rVV10": -32.1, "PBEsol": -28.5, "RPBE": -29.9}, "800 °C": {"r²SCAN": -21.4, "r²SCAN+rVV10": -20.7, "PBEsol": -18.5, "RPBE": -19.3}}}, "r²SCAN's lowest form": {"form": "The guest lies 1.57 Å from the nearest site, which is one of Si.", "guest's nearest atoms' distances, Å": {"Ni": [2.06], "Si": [2.09, 2.09, 2.53, 2.53]}, "guest's Bader charge, e": -1.4, "guest's Bader volume, Å³": 16.9, "quanta of the guest's vibrations, meV": [33, 54, 55], "relaxation volume, Å³": 24.9, "strain energy of the fixed cell, eV": 0.12, "atoms around the guest (x y z from it, Å)": "Ni -0.89 0.00 1.86; Si 1.19 -1.71 -0.16; Si 1.19 1.71 -0.16; Si -2.05 1.45 0.30; Si -2.05 -1.45 0.30; Ni 2.39 0.00 -1.34; Si 0.84 -1.40 -2.55; Si 0.84 1.40 -2.55; Ni -0.58 -2.80 -1.14; Ni -0.58 2.80 -1.14; Si 0.71 1.33 2.94; Si 0.71 -1.33 2.94; Si -1.89 -1.34 -2.41; Si -1.89 1.34 -2.41; Ni -3.29 0.00 -1.07"}}, "at the Ni vacancy": {"lone vacancy's formation energy, eV": {"r²SCAN": 2.5, "r²SCAN+rVV10": 2.49, "PBEsol": 2.39, "RPBE": 2.21}, "solution energy, with the making of the vacancy, eV": {"from S₂ gas": {"static": {"r²SCAN": 3.68, "r²SCAN+rVV10": 3.52, "PBEsol": 2.96, "RPBE": 3.22}, "with zero-point energies": {"r²SCAN": 3.69, "r²SCAN+rVV10": 3.54, "PBEsol": 2.97, "RPBE": 3.23}}, "from H₂S, leaving H₂": {"static": {"r²SCAN": 4.5, "r²SCAN+rVV10": 4.34, "PBEsol": 3.92, "RPBE": 3.99}, "with zero-point energies": {"r²SCAN": 4.4, "r²SCAN+rVV10": 4.24, "PBEsol": 3.83, "RPBE": 3.89}}}, "binding energy, eV": {"static": {"r²SCAN": 2.2, "r²SCAN+rVV10": 2.21, "PBEsol": 2.05, "RPBE": 1.97}, "with zero-point energies": {"r²SCAN": 2.24, "r²SCAN+rVV10": 2.24, "PBEsol": 2.08, "RPBE": 2.01}}, "agreement": "r²SCAN, r²SCAN+rVV10, PBEsol and RPBE put the static binding energy from 1.97 to 2.21 eV, a spread of 11% of r²SCAN's value.", "log₁₀ of the vacancies per host atom that would trap half of the guests": {"100 °C": {"r²SCAN": -30.7, "r²SCAN+rVV10": -30.7, "PBEsol": -28.5, "RPBE": -27.6}, "400 °C": {"r²SCAN": -17.3, "r²SCAN+rVV10": -17.3, "PBEsol": -16.2, "RPBE": -15.6}, "800 °C": {"r²SCAN": -11.2, "r²SCAN+rVV10": -11.2, "PBEsol": -10.4, "RPBE": -10.1}}, "in r²SCAN": {"form": "The guest lies 0.7 Å from the nearest site, which is one of Si. Site with no atom of its own within 0.7 Å: Si (0.7 Å from the guest). An atom of Si (2.9 Å from the guest) stands on a site of Ni.", "guest's nearest atoms' distances, Å": {"Ni": [2.34, 2.34, 2.34], "Si": [2.44, 2.44, 2.44, 2.89]}, "guest's Bader charge, e": -0.85, "guest's Bader volume, Å³": 17.1, "quanta of the guest's vibrations, meV": [22, 26, 26], "relaxation volume, Å³": 14.8, "strain energy of the fixed cell, eV": 0.04, "atoms around the guest (x y z from it, Å)": "Ni -1.82 1.04 1.04; Ni 1.04 -1.82 1.04; Ni 1.04 1.04 -1.82; Si 2.37 -0.40 -0.40; Si -0.40 2.37 -0.40; Si -0.40 -0.40 2.37; Si -1.67 -1.67 -1.67; Si -0.32 -0.32 -3.14; Si -0.32 -3.14 -0.32; Si -3.14 -0.32 -0.32; Si -0.40 2.33 2.33; Si 2.33 -0.40 2.33; Si 2.33 2.33 -0.40"}}, "at the Si vacancy": {"lone vacancy's formation energy, eV": {"r²SCAN+rVV10": 0.32, "PBEsol": 0.8, "RPBE": 0.68}, "solution energy, with the making of the vacancy, eV": {"from S₂ gas": {"static": {"r²SCAN": 0.8, "r²SCAN+rVV10": 0.65, "PBEsol": 0.38, "RPBE": 0.79}, "with zero-point energies": {"r²SCAN": 0.82, "r²SCAN+rVV10": 0.67, "PBEsol": 0.4, "RPBE": 0.81}}, "from H₂S, leaving H₂": {"static": {"r²SCAN": 1.62, "r²SCAN+rVV10": 1.47, "PBEsol": 1.35, "RPBE": 1.56}, "with zero-point energies": {"r²SCAN": 1.52, "r²SCAN+rVV10": 1.37, "PBEsol": 1.25, "RPBE": 1.47}}}, "binding energy, eV": {"static": {"r²SCAN": 2.83, "r²SCAN+rVV10": 2.91, "PBEsol": 3.04, "RPBE": 2.87}, "with zero-point energies": {"r²SCAN": 2.86, "r²SCAN+rVV10": 2.94, "PBEsol": 3.07, "RPBE": 2.9}}, "log₁₀ of the vacancies per host atom that would trap half of the guests": {"100 °C": {"r²SCAN": -38.1, "r²SCAN+rVV10": -39.2, "PBEsol": -40.9, "RPBE": -38.6}, "400 °C": {"r²SCAN": -21.0, "r²SCAN+rVV10": -21.6, "PBEsol": -22.6, "RPBE": -21.3}, "800 °C": {"r²SCAN": -13.1, "r²SCAN+rVV10": -13.5, "PBEsol": -14.1, "RPBE": -13.3}}, "in r²SCAN": {"form": "The guest is on a site of Si, 0.0 Å from its centre.", "guest's nearest atoms' distances, Å": {"Ni": [2.35, 2.35, 2.35, 2.35], "Si": [2.77, 2.77, 2.77, 2.77, 2.77, 2.77]}, "guest's Bader charge, e": -0.56, "guest's Bader volume, Å³": 16.4, "quanta of the guest's vibrations, meV": [27, 27, 27], "relaxation volume, Å³": 4.7, "strain energy of the fixed cell, eV": 0.0, "atoms around the guest (x y z from it, Å)": "Ni -1.36 -1.36 -1.36; Ni -1.36 1.36 1.36; Ni 1.36 -1.36 1.36; Ni 1.36 1.36 -1.36; Si 2.77 0.00 0.00; Si 0.00 2.77 0.00; Si 0.00 0.00 -2.77; Si 0.00 0.00 2.77; Si 0.00 -2.77 0.00; Si -2.77 0.00 0.00"}}}, "run_times": ["a perfect crystal, relaxed in r²SCAN in VASP, 4 runs (1 to 3 atoms): 63 to 167 s each on 32 vCPUs (AMD EPYC, Intel Xeon).", "a perfect crystal, relaxed in PBEsol in VASP, 3 runs (1 to 3 atoms): 35 to 43 s each on 32 vCPUs (AMD EPYC, Intel Xeon).", "a perfect crystal, relaxed in RPBE in VASP, 3 runs (1 to 3 atoms): 33 to 74 s each on 32 vCPUs (AMD EPYC, Intel Xeon).", "a perfect crystal, relaxed in r²SCAN+rVV10 in VASP, 3 runs (1 to 3 atoms): 77 to 194 s each on 32 vCPUs (AMD EPYC, Intel Xeon).", "a reference gas, relaxed in r²SCAN in VASP, with its vibrations, 3 runs (2 to 3 atoms): 197 to 384 s each on 16 vCPUs (AMD EPYC).", "a reference gas, relaxed in PBEsol in VASP, with its vibrations, 3 runs (2 to 3 atoms): 159 to 232 s each on 16 vCPUs (AMD EPYC).", "a reference gas, relaxed in RPBE in VASP, with its vibrations, 3 runs (2 to 3 atoms): 90 to 222 s each on 16 vCPUs (AMD EPYC, Intel Xeon).", "a reference gas, relaxed in r²SCAN+rVV10 in VASP, with its vibrations, 3 runs (2 to 3 atoms): 550 to 1,131 s each on 16 vCPUs (AMD EPYC, Intel Xeon).", "single points in r²SCAN and r²SCAN+rVV10 in VASP, with Bader charges by critic2, and r²SCAN's levels on the fine mesh, 8 runs (191 to 193 atoms): 6,162 to 15,862 s each on 32 vCPUs (AMD EPYC, Intel Xeon).", "a PBEsol single point in VASP, on the coarse mesh, 8 runs (191 to 193 atoms): 1,613 to 5,030 s each on 16 vCPUs (AMD EPYC, Intel Xeon).", "a RPBE single point in VASP, on the coarse mesh, 8 runs (191 to 193 atoms): 2,372 to 4,806 s each on 16 vCPUs (AMD EPYC, Intel Xeon).", "a search with a learned potential, with no result as it ran out of memory, 5 runs: 37 to 84 s each on 8 vCPUs (AMD EPYC, Intel Xeon).", "a search for forms and paths with the learned potential PET-MAD-S 1.6, which only proposes structures (193 atoms): 4,303 s on 32 vCPUs (AMD EPYC).", "a search for forms and paths with the learned potential PET-OMat-S 1.0, which only proposes structures (193 atoms): 2,078 s on 8 vCPUs (Intel Xeon).", "the choice of the next runs, with any further paths from the learned potential PET-MAD-S 1.6, 7 runs: 2 to 5 s each on 4 vCPUs (AMD EPYC, Intel Xeon).", "a r²SCAN single point in VASP, to screen a proposed structure, 26 runs (191 to 193 atoms): 1,781 to 8,202 s each on 16 vCPUs (AMD EPYC, Intel Xeon).", "a r²SCAN relaxation in VASP, with the guest's force constants, 7 runs (192 to 193 atoms): 4,404 to 16,460 s each on 32 vCPUs (AMD EPYC, Intel Xeon).", "a r²SCAN search for a saddle in VASP, with the guest's force constants and a descent to its ends, 6 runs (193 atoms): 7,075 to 24,737 s each on 32 vCPUs (AMD EPYC).", "a r²SCAN search for a saddle in VASP, from an elastic band, with the guest's force constants and a descent to its ends, 2 runs (193 atoms): 20,534 to 56,829 s each on 32 vCPUs (AMD EPYC).", "PBEsol single points in VASP, with and without spin, 4 runs (192 to 193 atoms): 4,046 to 5,338 s each on 16 vCPUs (AMD EPYC, Intel Xeon).", "a search with a learned potential, with no result as it ran out of memory, 2 runs: 79 to 99 s each on 4 vCPUs (AMD EPYC).", "a search for single sites' forms with the learned potential PET-MAD-S 1.6, which only proposes structures, 2 runs (191 atoms): 343 to 388 s each on 16 vCPUs (Intel Xeon).", "a search for single sites' forms with the learned potential PET-OMat-S 1.0, which only proposes structures, 2 runs (191 atoms): 324 to 372 s each on 4 vCPUs (AMD EPYC).", "a r²SCAN relaxation in VASP, 2 runs (191 atoms): 2,583 to 3,665 s each on 32 vCPUs (AMD EPYC, Intel Xeon).", "a search for the guest's forms at a vacancy with the learned potential PET-MAD-S 1.6, which only proposes structures, 4 runs (192 atoms): 342 to 530 s each on 32 vCPUs (AMD EPYC, Intel Xeon).", "a search for the guest's forms at a vacancy with the learned potential PET-OMat-S 1.0, which only proposes structures, 2 runs (192 atoms): 191 to 300 s each on 8 vCPUs (Intel Xeon)."]}